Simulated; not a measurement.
{"series": "Adsorption of the hydrides of Si, P, S and Cl on Si(111), with one Cl on each top Si atom", "what_changes": "the element", "about": "These values are gathered from the members' own records, and the series may have further members that aren't given here. A pair of members is compared in the methods that have both. The methods disagree on it if two put it in opposite orders, each by more than any stated margin, and it's otherwise too close to tell if one is within that margin. Signs are counted likewise. A percentage is null where the mean size is within the margin. Agreement between methods doesn't show that they're right.", "quantities": [{"quantity": "adsorption energy, in eV", "methods_and_checks": ["Plane-wave PAW DFT, with one adsorbate in a periodic slab's cell. A learned potential proposed the poses, r²SCAN+rVV10 relaxed the best, and the other functionals took its lowest structure, which they relaxed again on metals and left as it was elsewhere, so another form may be lower in them. Each value is for the lowest structure found in which the adsorbate stays whole, counted from the clean slab and the free adsorbate, and is negative for binding. A member that reacted in every start, or in effect in its lowest structure, is missing. Reactions weren't searched for and no barrier was calculated, so a member with no remark on a lower product may be only metastable too. Members can also differ in their cell, as each one's coverage shows, and unlike surfaces in their slab's thickness and in how fully they're ended."], "members": [{"member": "SiH4", "note": "0.9 per nm²; no bond to the surface; its class is unchecked against measurements", "r²SCAN+rVV10": -0.14, "rev-vdW-DF2": -0.14, "RPBE-D3": -0.14, "HSE06-D3": -0.18, "ωB97M-V": -0.16}, {"member": "PH3", "note": "0.9 per nm²; no bond to the surface; its class is unchecked against measurements", "r²SCAN+rVV10": -0.14, "rev-vdW-DF2": -0.13, "RPBE-D3": -0.14, "HSE06-D3": -0.18, "ωB97M-V": -0.16}, {"member": "H2S", "note": "0.9 per nm²; no bond to the surface; its class is unchecked against measurements", "r²SCAN+rVV10": -0.15, "rev-vdW-DF2": -0.13, "RPBE-D3": -0.15, "HSE06-D3": -0.17, "ωB97M-V": -0.15}, {"member": "HCl", "note": "0.9 per nm²; no bond to the surface; its class is unchecked against measurements", "r²SCAN+rVV10": -0.15, "rev-vdW-DF2": -0.14, "RPBE-D3": -0.15, "HSE06-D3": -0.16, "ωB97M-V": -0.15}], "agreement": {"margin": 0.05, "all methods": {"on_each_member's_sign": {"agree": 4, "disagree": 0}, "on_each_pair's_order": {"agree": 0, "disagree": 0, "too_close_to_tell": 6}}, "rev-vdW-DF2 against r²SCAN+rVV10": {"on_each_member's_sign": {"agree": 4, "disagree": 0}, "on_each_pair's_order": {"agree": 0, "disagree": 0, "too_close_to_tell": 6}, "mean_difference": 0.01, "mean_absolute_difference_as_percent_of_the_mean_size": 6.9, "mean_absolute_difference_in_changes_between_members_as_percent_of_their_mean_size": null}, "RPBE-D3 against r²SCAN+rVV10": {"on_each_member's_sign": {"agree": 4, "disagree": 0}, "on_each_pair's_order": {"agree": 0, "disagree": 0, "too_close_to_tell": 6}, "mean_difference": 0.0, "mean_absolute_difference_as_percent_of_the_mean_size": 0.0, "mean_absolute_difference_in_changes_between_members_as_percent_of_their_mean_size": null}, "HSE06-D3 against r²SCAN+rVV10": {"on_each_member's_sign": {"agree": 4, "disagree": 0}, "on_each_pair's_order": {"agree": 0, "disagree": 0, "too_close_to_tell": 6}, "mean_difference": -0.0275, "mean_absolute_difference_as_percent_of_the_mean_size": 19.0, "mean_absolute_difference_in_changes_between_members_as_percent_of_their_mean_size": null}, "ωB97M-V against r²SCAN+rVV10": {"on_each_member's_sign": {"agree": 4, "disagree": 0}, "on_each_pair's_order": {"agree": 0, "disagree": 0, "too_close_to_tell": 6}, "mean_difference": -0.01, "mean_absolute_difference_as_percent_of_the_mean_size": 6.9, "mean_absolute_difference_in_changes_between_members_as_percent_of_their_mean_size": null}}}]}